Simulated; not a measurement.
{"material": "Fm-3m SrS(100) on P6₃mc CdSe(10-10)", "family": "junctions of semiconductors and insulators", "design": {"substrate": "CdSe", "film": "SrS", "fit": 1}, "method": "One abrupt interface between two stoichiometric slabs in vacuum, at 0 K, with the film strained to the substrate. Indices are on the axes of each space group's standard setting. Each crystal was relaxed beforehand in r²SCAN+rVV10 in VASP. The learned potential PET-MAD ranked its faces and endings, and with D3 chose the arrangement, and but for magnetic metals and some other magnets set the film's thinning and inner displacements and each slab's far face, which DFT holds as they are. r²SCAN+rVV10 in our DFT code (PAW, 480 eV, dipole correction) relaxed up to 6 Å on each side of the interface, and the same atoms of each slab alone, for up to three pairs of endings. The values are those of the pair with the highest work of separation less the cost of its two cuts, which is the potential's less what the bare slabs gain in DFT. Band edges are those of the unstrained bulk crystals in HSE06, plus any spin–orbit shift from r²SCAN in VASP, lined up by the atoms' potentials in each slab's middle, and followed to the interface along any field there.", "check_against_measurements": {"summary": "The valence offsets were compared with published measurements on 103 pairs, whatever face was measured, and the conduction offsets on 40, many of them derived from measured gaps. They were 0.91 and 0.93 eV off (root mean square). Half of the valence offsets were within 0.38 eV, but 19 missed by over 1 eV, and the worst by 3.9 eV. Sorted afterwards, those with a face that is said to be made neutral by a partly filled plane, or with a warning of a field, did no better than predicting no change, and those with a gap of over 6 eV were about 1.2 eV off. The work and the dipole are unchecked. About a fifth of the library was added after this comparison: most of its magnets, ordered alloys and semimetals, every crystal of over 24 atoms, and those with Pr, Nd or a noble gas.", "properties": {"valence offset": {"bar": "missed, with a mean error in a change of 0.92 eV, against a bar of 0.35 and 1.76 for predicting no change", "least_change_taken_as_resolved": "0.95 eV"}, "conduction offset": {"bar": "missed, with a mean error in a change of 0.70 eV, against a bar of 0.35 and 1.42 for predicting no change", "least_change_taken_as_resolved": "0.95 eV"}}}, "known_limit": "Our DFT code often warns that a k-mesh, which is shifted off Γ, lacks the crystal's symmetry. For 107 bulk crystals with that warning, the HSE06 gaps were within 0.1 eV of VASP's. Its effect on the slabs is untested.", "warnings": ["Nothing tests how far the two crystals would react in time, or whether this interface could be grown. Other faces, endings or oxygen contents can give very different values."], "substrate": {"formula": "CdSe", "space_group": "P6_3mc", "lattice_lengths_A": [4.328, 4.328, 7.049], "face": "(10-10)", "cells_in_the_ending": 1, "outer_planes_before_relaxing": "CdSe, CdSe at 1.2 Å", "on_the_relaxed_bare_face": "each element's outermost atom lies at a depth of 0.0 Å for Se and 0.8 Å for Cd", "hse06_gap_eV": 1.46, "r2scan_rvv10_gap_without_spin_orbit_coupling_eV": 1.08, "spin_orbit_coupling_included": true, "bare_ionisation_energy_eV": 6.23, "bare_electron_affinity_eV": 4.77}, "film": {"formula": "SrS", "space_group": "Fm-3m", "lattice_lengths_A": [6.025, 6.025, 6.025], "face": "(100)", "cells_in_the_ending": 1, "outer_planes_before_relaxing": "SrS, SrS at 3.0 Å", "on_the_relaxed_bare_face": "each element's outermost atom lies at a depth of 0.0 Å for S and 0.0 Å for Sr", "note": "The lattice lengths are the unstrained crystal's, and the bare levels the strained film's.", "hse06_gap_eV": 3.42, "r2scan_rvv10_gap_without_spin_orbit_coupling_eV": 2.86, "spin_orbit_coupling_included": true, "bare_ionisation_energy_eV": 5.14, "bare_electron_affinity_eV": 1.73}, "fit": "5 cells of SrS(100) on 3 of CdSe(10-10), with [011] along [1-210], in 91.5 Å² and 132 atoms; the film is strained by +1.6% and −0.7% in the plane and +0.1% along its normal", "values": {"valence_offset_eV": -0.78, "conduction_offset_eV": 1.18, "work_of_separation_J_per_m2": 0.46, "shortest_distance_across_A": 2.64, "interface_dipole_eV": -1.86, "alignment": "straddling (type I), with the lower conduction edge in CdSe and the higher valence edge in CdSe"}, "standard_errors": {}, "definitions": {"valence_offset_eV": "The film's valence edge less the substrate's.", "conduction_offset_eV": "The film's conduction edge less the substrate's.", "work_of_separation_J_per_m2": "The energy to part the interface into two relaxed slabs, with the film still strained.", "shortest_distance_across_A": "The shortest distance between an atom of the substrate and one of the film.", "interface_dipole_eV": "How far joining raises the film's levels against the substrate's, from where a common vacuum level puts them."}, "search": ["the learned potential PET-MAD, with D3's dispersion, relaxed 32 placings, and has a work of separation of 0.46 J/m² for this one", "CdSe ends, before relaxing and in one cell of its face, in CdSe, CdSe at 1.2 Å", "SrS ends, before relaxing and in one cell of its face, in SrS, SrS at 3.0 Å"], "other_endings": [], "bonding": "shortest distance across 2.64 Å (S–Cd, the film's atom first); contacts within 1.17 times their covalent radii and 0.7 Å of both atoms' shortest: S–Cd 3.3 per nm² at 2.64–2.71 Å, Sr–Se 3.3 per nm² at 3.11–3.28 Å", "structure": {"cell_A": [[4.328, 0.0, 0.0], [0.0, 21.146, 0.0], [0.0, 0.0, 51.2]], "symbols": "Cd Se Cd Se Cd Se Cd Se Cd Se Cd Se Cd Se Cd Se Cd Se Cd Se Cd Se Cd Se Cd Se Cd Se Cd Se Cd Se Cd Se Cd Se Cd Se Cd Se Cd Se Cd Se Cd Se Cd Se Cd Se Cd Se Cd Se Cd Se Cd Se Cd Se Cd Se Cd Se Cd Se Cd Se Cd Se Cd Se Sr S Sr S Sr S Sr S Sr S Sr S Sr S Sr S Sr S Sr S Sr S Sr S Sr S Sr S Sr S Sr S Sr S Sr S Sr S Sr S Sr S Sr S Sr S Sr S Sr S Sr S Sr S Sr S Sr S Sr S", "substrate_atoms": 72, "positions_from_the_learned_potential_A": [[2.17, 6.54, 7.51], [2.16, 4.15, 6.67], [0.0, 3.52, 8.02], [0.0, 0.8, 8.14], [0.0, 7.0, 10.66], [4.33, 4.35, 10.58], [2.16, 3.52, 11.85], [2.16, 0.87, 11.85], [2.16, 7.05, 14.35], [2.16, 4.39, 14.35], [0.0, 3.52, 15.6], [0.0, 0.87, 15.6], [4.33, 7.05, 18.1], [4.33, 4.39, 18.1], [2.16, 3.52, 19.35], [2.16, 0.87, 19.35], [2.16, 7.05, 21.85], [2.16, 4.39, 21.85], [4.32, 3.68, 23.23], [0.01, 1.03, 22.91], [0.1, 6.99, 25.51], [4.0, 4.28, 25.89], [1.73, 2.91, 26.78], [2.2, 0.39, 26.54], [2.17, 13.58, 7.51], [2.16, 11.2, 6.67], [0.0, 10.57, 8.02], [0.0, 7.85, 8.14], [0.0, 14.05, 10.66], [4.33, 11.4, 10.58], [2.16, 10.57, 11.85], [2.16, 7.92, 11.85], [2.16, 14.1, 14.35], [2.16, 11.44, 14.35], [0.0, 10.57, 15.6], [0.0, 7.92, 15.6], [4.33, 14.1, 18.1], [4.33, 11.44, 18.1], [2.16, 10.57, 19.35], [2.16, 7.92, 19.35], [2.16, 14.1, 21.85], [2.16, 11.44, 21.85], [4.32, 10.65, 23.19], [0.01, 7.95, 23.07], [0.45, 14.39, 25.61], [4.09, 11.7, 25.7], [1.85, 10.51, 26.73], [2.26, 7.94, 26.63], [2.17, 20.63, 7.51], [2.16, 18.25, 6.67], [0.0, 17.62, 8.02], [0.0, 14.9, 8.14], [0.0, 21.1, 10.66], [4.33, 18.45, 10.58], [2.16, 17.62, 11.85], [2.16, 14.97, 11.85], [2.16, 21.14, 14.35], [2.16, 18.49, 14.35], [0.0, 17.62, 15.6], [0.0, 14.97, 15.6], [4.33, 21.14, 18.1], [4.33, 18.49, 18.1], [2.16, 17.62, 19.35], [2.16, 14.97, 19.35], [2.16, 21.14, 21.85], [2.16, 18.49, 21.85], [0.0, 17.52, 22.98], [0.03, 14.92, 23.06], [0.03, 20.97, 25.16], [4.11, 18.39, 25.48], [1.9, 17.84, 26.85], [2.62, 15.2, 26.85], [1.38, 14.76, 44.48], [3.55, 12.65, 44.53], [3.55, 16.88, 41.55], [1.38, 14.76, 41.53], [1.38, 14.76, 38.53], [3.54, 16.87, 38.53], [3.54, 16.87, 35.51], [1.38, 14.76, 35.51], [1.36, 14.71, 32.61], [3.54, 16.9, 32.55], [3.52, 16.64, 29.61], [1.26, 14.69, 29.83], [1.38, 10.53, 44.48], [3.55, 8.42, 44.53], [3.55, 12.65, 41.55], [1.38, 10.53, 41.53], [1.38, 10.53, 38.53], [3.54, 12.64, 38.53], [3.54, 12.64, 35.51], [1.38, 10.53, 35.51], [1.37, 10.55, 32.45], [3.52, 12.61, 32.51], [3.48, 12.77, 29.38], [1.4, 10.6, 29.37], [1.38, 6.3, 44.48], [3.55, 4.19, 44.53], [3.55, 8.42, 41.55], [1.38, 6.3, 41.53], [1.38, 6.3, 38.53], [3.54, 8.41, 38.53], [3.54, 8.41, 35.51], [1.38, 6.3, 35.51], [1.38, 6.33, 32.55], [3.54, 8.45, 32.49], [3.56, 8.35, 29.44], [1.38, 6.3, 29.69], [1.38, 2.07, 44.48], [3.55, 21.11, 44.53], [3.55, 4.19, 41.55], [1.38, 2.07, 41.53], [1.38, 2.07, 38.53], [3.54, 4.19, 38.53], [3.54, 4.19, 35.51], [1.38, 2.07, 35.51], [1.4, 2.09, 32.45], [3.55, 4.17, 32.54], [3.58, 4.35, 29.58], [1.41, 2.25, 29.44], [1.38, 18.99, 44.48], [3.55, 16.88, 44.53], [3.55, 21.11, 41.55], [1.38, 18.99, 41.53], [1.38, 18.99, 38.53], [3.54, 21.1, 38.53], [3.54, 21.1, 35.51], [1.38, 18.99, 35.51], [1.39, 18.97, 32.44], [3.56, 21.09, 32.34], [3.63, 21.11, 29.24], [1.45, 18.82, 29.3]], "relaxed_positions_A": [[2.17, 6.54, 7.51], [2.16, 4.15, 6.67], [0.0, 3.52, 8.02], [0.0, 0.8, 8.14], [0.0, 7.0, 10.66], [4.33, 4.35, 10.58], [2.16, 3.52, 11.85], [2.16, 0.87, 11.85], [2.16, 7.05, 14.35], [2.16, 4.39, 14.35], [0.0, 3.52, 15.6], [0.0, 0.87, 15.6], [4.33, 7.05, 18.1], [4.33, 4.39, 18.1], [2.16, 3.52, 19.35], [2.16, 0.87, 19.35], [2.16, 7.05, 21.85], [2.16, 4.39, 21.85], [4.32, 3.68, 23.24], [0.01, 1.03, 22.88], [0.1, 6.99, 25.53], [4.0, 4.29, 25.87], [1.72, 2.93, 26.82], [2.22, 0.43, 26.52], [2.17, 13.58, 7.51], [2.16, 11.2, 6.67], [0.0, 10.57, 8.02], [0.0, 7.85, 8.14], [0.0, 14.05, 10.66], [4.33, 11.4, 10.58], [2.16, 10.57, 11.85], [2.16, 7.92, 11.85], [2.16, 14.1, 14.35], [2.16, 11.44, 14.35], [0.0, 10.57, 15.6], [0.0, 7.92, 15.6], [4.33, 14.1, 18.1], [4.33, 11.44, 18.1], [2.16, 10.57, 19.35], [2.16, 7.92, 19.35], [2.16, 14.1, 21.85], [2.16, 11.44, 21.85], [4.32, 10.64, 23.2], [0.01, 7.95, 23.06], [0.41, 14.38, 25.61], [4.1, 11.7, 25.68], [1.86, 10.53, 26.75], [2.27, 7.96, 26.61], [2.17, 20.63, 7.51], [2.16, 18.25, 6.67], [0.0, 17.62, 8.02], [0.0, 14.9, 8.14], [0.0, 21.1, 10.66], [4.33, 18.45, 10.58], [2.16, 17.62, 11.85], [2.16, 14.97, 11.85], [2.16, 21.14, 14.35], [2.16, 18.49, 14.35], [0.0, 17.62, 15.6], [0.0, 14.97, 15.6], [4.33, 21.14, 18.1], [4.33, 18.49, 18.1], [2.16, 17.62, 19.35], [2.16, 14.97, 19.35], [2.16, 21.14, 21.85], [2.16, 18.49, 21.85], [0.0, 17.52, 23.0], [0.03, 14.92, 23.05], [0.05, 20.99, 25.16], [4.11, 18.41, 25.47], [1.9, 17.85, 26.85], [2.58, 15.22, 26.81], [1.38, 14.76, 44.48], [3.55, 12.65, 44.53], [3.55, 16.88, 41.55], [1.38, 14.76, 41.53], [1.38, 14.76, 38.53], [3.55, 16.87, 38.53], [3.55, 16.87, 35.51], [1.38, 14.76, 35.51], [1.37, 14.71, 32.62], [3.54, 16.9, 32.55], [3.53, 16.64, 29.61], [1.27, 14.68, 29.83], [1.38, 10.53, 44.48], [3.55, 8.42, 44.53], [3.55, 12.65, 41.55], [1.38, 10.53, 41.53], [1.38, 10.53, 38.53], [3.55, 12.64, 38.53], [3.55, 12.64, 35.51], [1.38, 10.53, 35.51], [1.38, 10.54, 32.48], [3.53, 12.6, 32.51], [3.48, 12.75, 29.45], [1.4, 10.6, 29.36], [1.38, 6.3, 44.48], [3.55, 4.19, 44.53], [3.55, 8.42, 41.55], [1.38, 6.3, 41.53], [1.38, 6.3, 38.53], [3.55, 8.41, 38.53], [3.55, 8.41, 35.51], [1.38, 6.3, 35.51], [1.39, 6.33, 32.56], [3.54, 8.45, 32.48], [3.55, 8.35, 29.45], [1.37, 6.3, 29.68], [1.38, 2.07, 44.48], [3.55, 21.1, 44.53], [3.55, 4.19, 41.55], [1.38, 2.07, 41.53], [1.38, 2.07, 38.53], [3.55, 4.18, 38.53], [3.55, 4.18, 35.51], [1.38, 2.07, 35.51], [1.4, 2.09, 32.47], [3.55, 4.17, 32.54], [3.58, 4.35, 29.6], [1.4, 2.26, 29.43], [1.38, 18.99, 44.48], [3.55, 16.88, 44.53], [3.55, 21.1, 41.55], [1.38, 18.99, 41.53], [1.38, 18.99, 38.53], [3.55, 21.1, 38.53], [3.55, 21.1, 35.51], [1.38, 18.99, 35.51], [1.4, 18.97, 32.46], [3.56, 21.09, 32.33], [3.62, 21.11, 29.26], [1.46, 18.82, 29.27]], "largest_force_eV_per_A": 0.065}, "run_times": ["structure search with the learned potential PET-MAD and D3 (132 atoms): 109 s on 16 vCPUs (Intel Xeon).", "r²SCAN+rVV10 potentials and edges of a bulk crystal in our DFT code, 2 runs (2 to 4 atoms): 4 to 6 s each on 16 vCPUs (AMD EPYC).", "HSE06 band edges of a bulk crystal in our DFT code, 2 runs (2 to 4 atoms): 4 to 26 s each on 16 vCPUs (AMD EPYC, Intel Xeon).", "r²SCAN+rVV10 relaxation of a slab in our DFT code, 3 runs (60 to 132 atoms): 53 to 1,521 s each on 16 vCPUs (AMD EPYC, Intel Xeon).", "r²SCAN+rVV10 single point of a slab in our DFT code, 3 runs (60 to 132 atoms): 39 to 257 s each on 16 vCPUs (AMD EPYC)."]}